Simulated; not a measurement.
{"material": "P-3m1 BaMg₂P₂(0001) on P6₃22 BaAl₂O₄(0001)", "family": "junctions of semiconductors and insulators", "design": {"substrate": "BaAl2O4", "film": "BaMg2P2", "fit": 1}, "method": "One abrupt interface between two stoichiometric slabs in vacuum, at 0 K, with the film strained to the substrate. Indices are on the axes of each space group's standard setting. Each crystal was relaxed beforehand in r²SCAN+rVV10 in VASP. The learned potential PET-MAD ranked its faces and endings, and with D3 chose the arrangement, and but for magnetic metals and some other magnets set the film's thinning and inner displacements and each slab's far face, which DFT holds as they are. r²SCAN+rVV10 in our DFT code (PAW, 480 eV, dipole correction) relaxed up to 6 Å on each side of the interface, and the same atoms of each slab alone, for up to three pairs of endings. The values are those of the pair with the highest work of separation less the cost of its two cuts, which is the potential's less what the bare slabs gain in DFT. Band edges are those of the unstrained bulk crystals in HSE06, plus any spin–orbit shift from r²SCAN in VASP, lined up by the atoms' potentials in each slab's middle, and followed to the interface along any field there.", "check_against_measurements": {"summary": "The valence offsets were compared with published measurements on 103 pairs, whatever face was measured, and the conduction offsets on 40, many of them derived from measured gaps. They were 0.91 and 0.93 eV off (root mean square). Half of the valence offsets were within 0.38 eV, but 19 missed by over 1 eV, and the worst by 3.9 eV. Sorted afterwards, those with a face that is said to be made neutral by a partly filled plane, or with a warning of a field, did no better than predicting no change, and those with a gap of over 6 eV were about 1.2 eV off. The work and the dipole are unchecked. About a fifth of the library was added after this comparison: most of its magnets, ordered alloys and semimetals, every crystal of over 24 atoms, and those with Pr, Nd or a noble gas.", "properties": {"valence offset": {"bar": "missed, with a mean error in a change of 0.92 eV, against a bar of 0.35 and 1.76 for predicting no change", "least_change_taken_as_resolved": "0.95 eV"}, "conduction offset": {"bar": "missed, with a mean error in a change of 0.70 eV, against a bar of 0.35 and 1.42 for predicting no change", "least_change_taken_as_resolved": "0.95 eV"}}}, "warnings": ["Nothing tests how far the two crystals would react in time, or whether this interface could be grown. Other faces, endings or oxygen contents can give very different values."], "caution": "Some of these results are doubtful; see the notes after them.", "substrate": {"formula": "BaAl2O4", "space_group": "P6_322", "lattice_lengths_A": [5.183, 5.183, 8.867], "face": "(0001)", "cells_in_the_ending": 1, "outer_planes_before_relaxing": "Al, O₃ at 0.5 Å, Al at 1.0 Å, BaO at 2.7 Å", "on_the_relaxed_bare_face": "each element's outermost atom lies at a depth of 0.0 Å for Al, 0.2 Å for O and 2.4 Å for Ba", "hse06_gap_eV": 5.63, "r2scan_rvv10_gap_without_spin_orbit_coupling_eV": 4.43, "spin_orbit_coupling_included": true, "bare_ionisation_energy_eV": 7.17, "bare_electron_affinity_eV": 1.54}, "film": {"formula": "BaMg2P2", "space_group": "P-3m1", "lattice_lengths_A": [4.35, 4.35, 7.578], "face": "(0001)", "cells_in_the_ending": 1, "outer_planes_before_relaxing": "Mg, P at 0.8 Å, Ba at 2.9 Å", "on_the_relaxed_bare_face": "each element's outermost atom lies at a depth of 0.0 Å for Mg, 0.5 Å for P and 2.7 Å for Ba", "note": "The lattice lengths are the unstrained crystal's, and the bare levels the strained film's.", "hse06_gap_eV": 1.76, "r2scan_rvv10_gap_without_spin_orbit_coupling_eV": 1.44, "spin_orbit_coupling_included": true, "bare_ionisation_energy_eV": 4.64, "bare_electron_affinity_eV": 2.89}, "fit": "4 cells of BaMg₂P₂(0001) on 3 of BaAl₂O₄(0001), with [1-210] along [1-100], in 69.8 Å² and 165 atoms; the film is strained by +3.2% and +3.2% in the plane and −1.6% along its normal", "values": {"valence_offset_eV": 3.71, "conduction_offset_eV": -0.17, "work_of_separation_J_per_m2": 1.67, "shortest_distance_across_A": 2.0, "interface_dipole_eV": 1.18, "alignment": "straddling (type I), with the lower conduction edge in BaMg₂P₂ and the higher valence edge in BaMg₂P₂"}, "standard_errors": {}, "definitions": {"valence_offset_eV": "The film's valence edge less the substrate's.", "conduction_offset_eV": "The film's conduction edge less the substrate's.", "work_of_separation_J_per_m2": "The energy to part the interface into two relaxed slabs, with the film still strained.", "shortest_distance_across_A": "The shortest distance between an atom of the substrate and one of the film.", "interface_dipole_eV": "How far joining raises the film's levels against the substrate's, from where a common vacuum level puts them."}, "search": ["the learned potential PET-MAD, with D3's dispersion, relaxed 32 placings of 2 pairs of endings, and has a work of separation of 1.71 J/m² for this one", "BaAl₂O₄ ends, before relaxing and in one cell of its face, in Al, O₃ at 0.5 Å, Al at 1.0 Å, BaO at 2.7 Å", "BaMg₂P₂ ends, before relaxing and in one cell of its face, in Mg, P at 0.8 Å, Ba at 2.9 Å"], "other_endings": ["in the same DFT with BaAl₂O₄ ending in BaO, Al at 1.7 Å, O₃ at 2.2 Å, Al at 2.7 Å, which ranks 0.60 J/m² behind: valence offset +3.31 eV, conduction offset −0.56 eV, dipole +1.97 eV and work of separation 1.06 J/m², with a bare ionisation energy of 5.99 eV for BaAl₂O₄ and Mg–O nearest across (its joined cell's furthest atom, of Mg, moved 1.24 Å; less sure, for a rearranged joined cell)"], "bonding": "shortest distance across 2.00 Å (Mg–O, the film's atom first); contacts within 1.17 times their covalent radii and 0.7 Å of both atoms' shortest: Mg–O 12.9 per nm² at 2.00–2.27 Å, P–Al 4.3 per nm² at 2.35–2.51 Å, Mg–Al 1.4 per nm² at 3.02 Å", "structure": {"cell_A": [[0.0, 8.978, 0.0], [-7.775, -4.489, 0.0], [0.0, 0.0, 56.0]], "symbols": "Ba O Al O O O Al Ba O Al O O O Al Ba O Al O O O Al Ba O Al O O O Al Ba O Al O O O Al Ba O Al O O O Al Ba O Al O O O Al Ba O Al O O O Al Ba O Al O O O Al Ba O Al O O O Al Ba O Al O O O Al Ba O Al O O O Al Ba O Al O O O Al Ba O Al O O O Al Ba O Al O O O Al Mg P Ba P Mg Mg P Ba P Mg Mg P Ba P Mg Mg P Ba P Mg Mg P Ba P Mg Mg P Ba P Mg Mg P Ba P Mg Mg P Ba P Mg Mg P Ba P Mg Mg P Ba P Mg Mg P Ba P Mg Mg P Ba P Mg", "substrate_atoms": 105, "positions_from_the_learned_potential_A": [[-5.19, -0.0, 7.13], [-2.58, 1.5, 6.87], [-2.59, 1.5, 8.6], [-6.87, 2.91, 9.18], [-4.27, 1.58, 9.17], [-4.42, 4.5, 9.18], [-5.18, 2.99, 9.66], [-5.18, 0.0, 11.4], [-5.18, 2.99, 11.4], [-5.18, 2.99, 13.14], [-5.95, 4.49, 13.62], [-6.09, 1.58, 13.62], [-3.5, 2.91, 13.62], [-2.59, 1.5, 14.09], [-5.18, -0.0, 15.83], [-2.59, 1.5, 15.83], [-2.59, 1.5, 17.57], [-6.86, 2.91, 18.05], [-4.27, 1.58, 18.05], [-4.41, 4.49, 18.05], [-5.18, 2.99, 18.53], [-5.18, -0.0, 20.27], [-5.18, 2.99, 20.27], [-5.18, 2.99, 22.0], [-5.95, 4.49, 22.48], [-6.09, 1.58, 22.48], [-3.5, 2.91, 22.48], [-2.58, 1.5, 22.95], [-5.16, -0.05, 24.54], [-2.44, 1.5, 24.67], [-2.57, 1.5, 26.4], [-6.87, 2.96, 26.98], [-4.33, 1.53, 26.63], [-4.39, 4.4, 26.96], [-5.13, 2.87, 27.48], [-0.0, -0.0, 7.13], [-5.18, 5.98, 6.87], [-5.18, -2.99, 8.6], [-1.69, 2.91, 9.18], [-6.86, -2.91, 9.17], [-7.01, 0.01, 9.18], [-0.0, 2.99, 9.66], [-0.0, 0.0, 11.4], [-7.77, -1.5, 11.4], [-7.78, -1.5, 13.14], [-0.77, 4.49, 13.62], [-0.91, 1.58, 13.62], [-6.09, -1.58, 13.62], [-5.18, -2.99, 14.09], [0.0, 0.0, 15.83], [-5.18, -2.99, 15.83], [-5.18, -2.99, 17.57], [-1.68, 2.91, 18.05], [-6.86, -2.91, 18.05], [-7.01, -0.0, 18.05], [-7.78, -1.5, 18.53], [0.0, 0.0, 20.27], [-7.78, -1.5, 20.27], [-7.78, -1.5, 22.0], [-0.77, 4.49, 22.48], [-0.91, 1.58, 22.48], [-6.09, -1.58, 22.48], [-5.19, 5.98, 23.03], [-7.77, -4.44, 24.53], [-5.26, 5.93, 24.81], [-5.12, -2.91, 26.69], [-1.75, 3.0, 26.91], [-6.93, -2.79, 27.09], [-6.92, 0.05, 26.95], [-0.1, 3.15, 27.63], [-2.6, 4.49, 7.13], [-7.77, 1.5, 6.87], [-0.0, 5.99, 8.6], [-4.28, -1.58, 9.18], [-1.68, 6.07, 9.17], [-1.82, 0.01, 9.18], [-2.59, -1.5, 9.66], [-2.59, 4.49, 11.4], [-2.59, 7.48, 11.4], [-2.59, 7.48, 13.14], [-3.36, -0.0, 13.62], [-3.5, 6.07, 13.62], [-0.91, 7.4, 13.62], [-0.0, 5.99, 14.09], [-2.59, 4.49, 15.83], [-0.0, 5.99, 15.83], [-0.0, 5.99, 17.57], [-4.27, -1.58, 18.05], [-1.68, 6.07, 18.05], [-1.82, -0.0, 18.05], [-2.59, 7.48, 18.53], [-2.59, 4.49, 20.27], [-2.59, 7.48, 20.27], [-2.59, 7.48, 22.0], [-3.36, -0.0, 22.48], [-3.5, 6.07, 22.48], [-0.91, 7.4, 22.48], [-0.0, 5.98, 22.96], [-2.64, 4.49, 24.61], [-0.05, 6.01, 24.71], [-0.02, 6.01, 26.43], [-4.11, -1.38, 26.61], [-1.67, 6.07, 27.08], [-1.79, 0.02, 26.96], [-2.58, -1.47, 27.74], [-0.85, 8.44, 49.13], [-3.44, -0.54, 48.63], [-2.14, 6.2, 46.5], [-0.85, 8.44, 44.47], [-3.44, -0.53, 43.72], [-0.85, 8.45, 41.87], [-3.44, -0.53, 41.12], [-2.14, 6.2, 39.07], [-0.85, 8.44, 37.01], [-3.44, -0.53, 36.26], [-0.85, 8.45, 34.42], [-3.44, -0.53, 33.67], [-2.23, 6.15, 31.7], [-0.94, 8.24, 29.9], [-5.05, -0.06, 27.92], [-4.74, 1.71, 49.13], [-7.33, 1.71, 48.63], [-6.03, -0.53, 46.5], [-4.74, 1.71, 44.47], [-7.33, 1.71, 43.72], [-4.74, 1.71, 41.87], [-7.33, 1.71, 41.12], [-6.03, -0.53, 39.07], [-4.74, 1.71, 37.01], [-7.33, 1.71, 36.26], [-4.74, 1.71, 34.42], [-7.33, 1.71, 33.67], [-5.92, -0.59, 31.61], [-4.92, 1.9, 29.61], [-7.43, 1.72, 29.42], [-0.85, 3.95, 49.13], [-3.44, 3.95, 48.63], [-2.14, 1.71, 46.5], [-0.85, 3.96, 44.47], [-3.44, 3.96, 43.72], [-0.85, 3.96, 41.87], [-3.44, 3.96, 41.12], [-2.14, 1.71, 39.07], [-0.85, 3.96, 37.01], [-3.44, 3.96, 36.26], [-0.85, 3.96, 34.42], [-3.44, 3.96, 33.67], [-2.19, 1.68, 31.5], [-0.74, 3.93, 29.75], [-2.7, 4.6, 28.17], [-4.74, 6.2, 49.13], [-7.33, -2.78, 48.63], [-6.03, 3.95, 46.5], [-4.74, 6.2, 44.47], [-7.33, -2.78, 43.72], [-4.74, 6.2, 41.87], [-7.33, -2.78, 41.12], [-6.03, 3.96, 39.07], [-4.74, 6.2, 37.01], [-7.33, -2.78, 36.26], [-4.74, 6.2, 34.42], [-7.33, -2.78, 33.67], [-6.02, 4.12, 31.58], [-4.36, -2.4, 29.28], [-7.77, -4.41, 27.89]], "relaxed_positions_A": [[-5.19, -0.0, 7.13], [-2.58, 1.5, 6.87], [-2.59, 1.5, 8.6], [-6.87, 2.91, 9.18], [-4.27, 1.58, 9.17], [-4.42, 4.5, 9.18], [-5.18, 2.99, 9.66], [-5.18, 0.0, 11.4], [-5.18, 2.99, 11.4], [-5.18, 2.99, 13.14], [-5.95, 4.49, 13.62], [-6.09, 1.58, 13.62], [-3.5, 2.91, 13.62], [-2.59, 1.5, 14.09], [-5.18, 0.0, 15.83], [-2.59, 1.5, 15.83], [-2.59, 1.5, 17.57], [-6.86, 2.91, 18.05], [-4.27, 1.58, 18.05], [-4.41, 4.49, 18.05], [-5.18, 2.99, 18.53], [-5.18, 0.0, 20.27], [-5.18, 2.99, 20.27], [-5.18, 2.99, 22.0], [-5.95, 4.49, 22.48], [-6.09, 1.58, 22.48], [-3.5, 2.91, 22.48], [-2.58, 1.5, 22.96], [-5.16, -0.05, 24.58], [-2.44, 1.49, 24.68], [-2.57, 1.49, 26.41], [-6.87, 2.96, 26.98], [-4.33, 1.52, 26.63], [-4.38, 4.4, 26.93], [-5.13, 2.87, 27.47], [-0.0, -0.0, 7.13], [-5.18, 5.98, 6.87], [-5.18, -2.99, 8.6], [-1.69, 2.91, 9.18], [-6.86, -2.91, 9.17], [-7.01, 0.01, 9.18], [-0.0, 2.99, 9.66], [-0.0, 0.0, 11.4], [-7.77, -1.5, 11.4], [-7.78, -1.5, 13.14], [-0.77, 4.49, 13.62], [-0.91, 1.58, 13.62], [-6.09, -1.58, 13.62], [-5.18, -2.99, 14.09], [0.0, 0.0, 15.83], [-5.18, -2.99, 15.83], [-5.18, -2.99, 17.57], [-1.68, 2.91, 18.05], [-6.86, -2.91, 18.05], [-7.01, 0.0, 18.05], [-7.78, -1.5, 18.53], [0.0, 0.0, 20.27], [-7.78, -1.5, 20.27], [-7.78, -1.5, 22.0], [-0.77, 4.49, 22.48], [-0.91, 1.58, 22.48], [-6.09, -1.58, 22.48], [-5.19, 5.98, 23.04], [-7.76, -4.44, 24.58], [-5.26, 5.93, 24.81], [-5.12, -2.91, 26.7], [-1.75, 3.0, 26.9], [-6.94, -2.8, 27.04], [-6.92, 0.04, 26.93], [-0.1, 3.15, 27.61], [-2.6, 4.49, 7.13], [-7.77, 1.5, 6.87], [0.0, 5.99, 8.6], [-4.28, -1.58, 9.18], [-1.68, 6.07, 9.17], [-1.82, 0.01, 9.18], [-2.59, -1.5, 9.66], [-2.59, 4.49, 11.4], [-2.59, 7.48, 11.4], [-2.59, 7.48, 13.14], [-3.36, 0.0, 13.62], [-3.5, 6.07, 13.62], [-0.91, 7.4, 13.62], [0.0, 5.99, 14.09], [-2.59, 4.49, 15.83], [0.0, 5.99, 15.83], [0.0, 5.99, 17.57], [-4.27, -1.58, 18.05], [-1.68, 6.07, 18.05], [-1.82, 0.0, 18.05], [-2.59, 7.48, 18.53], [-2.59, 4.49, 20.27], [-2.59, 7.48, 20.27], [-2.59, 7.48, 22.0], [-3.36, 0.0, 22.48], [-3.5, 6.07, 22.48], [-0.91, 7.4, 22.48], [-0.0, 5.99, 22.97], [-2.65, 4.5, 24.67], [-0.05, 6.02, 24.72], [-0.02, 6.01, 26.45], [-4.11, -1.39, 26.61], [-1.68, 6.06, 27.06], [-1.78, 0.01, 26.96], [-2.58, -1.48, 27.75], [-0.83, 8.44, 49.17], [-3.42, -0.54, 48.67], [-2.13, 6.2, 46.54], [-0.83, 8.45, 44.51], [-3.42, -0.53, 43.76], [-0.83, 8.45, 41.91], [-3.42, -0.53, 41.16], [-2.13, 6.2, 39.11], [-0.83, 8.45, 37.05], [-3.42, -0.53, 36.3], [-0.83, 8.45, 34.46], [-3.42, -0.53, 33.71], [-2.21, 6.15, 31.75], [-0.93, 8.24, 29.93], [-5.04, -0.07, 27.95], [-4.72, 1.71, 49.17], [-7.31, 1.71, 48.67], [-6.01, -0.53, 46.54], [-4.72, 1.71, 44.51], [-7.31, 1.71, 43.76], [-4.72, 1.71, 41.91], [-7.31, 1.71, 41.16], [-6.02, -0.53, 39.11], [-4.72, 1.71, 37.05], [-7.31, 1.71, 36.3], [-4.72, 1.71, 34.46], [-7.31, 1.71, 33.71], [-5.91, -0.59, 31.66], [-4.91, 1.92, 29.61], [-7.41, 1.72, 29.43], [-0.83, 3.96, 49.17], [-3.42, 3.95, 48.67], [-2.13, 1.71, 46.54], [-0.83, 3.96, 44.51], [-3.42, 3.96, 43.76], [-0.83, 3.96, 41.91], [-3.42, 3.96, 41.16], [-2.13, 1.71, 39.11], [-0.83, 3.96, 37.05], [-3.42, 3.96, 36.3], [-0.83, 3.96, 34.46], [-3.42, 3.96, 33.71], [-2.17, 1.68, 31.54], [-0.71, 3.92, 29.75], [-2.7, 4.6, 28.19], [-4.72, 6.2, 49.17], [-7.31, -2.78, 48.67], [-6.01, 3.96, 46.54], [-4.72, 6.2, 44.51], [-7.31, -2.78, 43.76], [-4.72, 6.2, 41.91], [-7.31, -2.78, 41.16], [-6.02, 3.96, 39.11], [-4.72, 6.2, 37.05], [-7.31, -2.78, 36.3], [-4.72, 6.2, 34.46], [-7.31, -2.78, 33.71], [-6.0, 4.13, 31.63], [-4.34, -2.4, 29.29], [-7.77, -4.39, 27.91]], "largest_force_eV_per_A": 0.04}, "notes_on_the_results": {"warnings": ["The joined cell has rearranged, moving an atom of Mg in BaMg₂P₂ by 1.9 Å, and another search could end elsewhere.", "The crystals have begun to react or mix, and the values include that. These atoms have lost at least half of their shortest bonds to their own crystal, and are bonded to the other: 1 Mg of BaMg₂P₂ (from P to O)."]}, "run_times": ["structure search with the learned potential PET-MAD and D3 (165 atoms): 389 s on 16 vCPUs (AMD EPYC).", "r²SCAN+rVV10 potentials and edges of a bulk crystal in our DFT code, 2 runs (5 to 14 atoms): 4 to 6 s each on 16 vCPUs (AMD EPYC).", "HSE06 band edges of a bulk crystal in our DFT code, 2 runs (5 to 14 atoms): 8 to 11 s each on 16 vCPUs (AMD EPYC).", "r²SCAN+rVV10 relaxation of a slab in our DFT code, 5 runs (60 to 165 atoms): 68 to 740 s each on 16 vCPUs (AMD EPYC, Intel Xeon).", "r²SCAN+rVV10 single point of a slab in our DFT code, 5 runs (60 to 165 atoms): 47 to 669 s each on 16 vCPUs (AMD EPYC, Intel Xeon)."]}